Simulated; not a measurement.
{"series": "Thermal ALD from Mo((CH3)3CN)2(N(CH3)2)2 and CH3OH", "what_changes": "the film or its face", "about": "These values are gathered from the members' own records, and the series may have further members that aren't given here. A pair of members is compared in the methods that have both. The methods disagree on it if two put it in opposite orders, each by more than any stated margin, and it's otherwise too close to tell if one is within that margin. Signs are counted likewise. A percentage is null where the mean size is within the margin. Agreement between methods doesn't show that they're right.", "quantities": [{"quantity": "the lowest temperature at which one dose of the precursor by itself leaves a C atom a nm² in broken ligands, in K", "methods_and_checks": ["Our own mean-field simulations of thermal ALD on one face of the film, every 25 °C from 50 to 650 °C, with rate constants from plane-wave DFT: rev-vdW-DF2's structures and vibrations, and each functional's single points. Doses are 10 Pa of the precursor for 2 s and 100 Pa of each co-reactant for 10 s. optB88-vdW is close kin to rev-vdW-DF2, and RPBE has no dispersion, which can give a molecule a false barrier to landing. The model has only the film's own surface and buries free carbon only where a quantity says so, so it can miss the decomposition that ends a real window. It assumes that by-products never return, so that an uphill cycle can run, that a dose of Si or B limits itself, and that just one layer of a compound film can react in a cycle, and mixes freely. It also assumes that H and a co-reactant's own species don't crowd the precursor's, though in DFT's layers they do. Many windows rest on that, so a note gives rev-vdW-DF2's value with shared crowding where it differs. Each cycle has its own list of steps, whose choice can change a carbon-bearing precursor's growth hundreds of times, and decide whether there is any. A full layer can jam, since a step's products need their whole size in it, which can give a false lack of growth. Growth can be very sensitive to those sizes: making one residue 7% smaller cut one cycle's a hundredfold, and giving fragments that differ only in H their own sizes, in place of one, moved some onsets by over 200 K, in several functionals alike. Growth counts as the film's where it's near its composition, the precursor doesn't go on depositing with its residues, and no one foreign solid stays favoured, with over one atom a nm² of its foreign elements on the face, through all the doses (in unlimited growth, the precursor's) of the last cycle, or of most of the last ones where they swing. One usually is after some dose, so a real film may be impure. Growth doesn't count as self-limited where a longer dose of the precursor, or of a co-reactant with Al or Zn, was found to raise the deposit steeply, to several layers. All four functionals put every checked deposition from a halide, a carbonyl or RuO4 too far uphill, by about half of its enthalpy's mean size, so a lack of growth, or etching, may be false even where they agree. This model missed our pass mark against published processes (70% of each outcome right, and temperatures within 50 K, better than guessing their median and 75% in order). So did an earlier version, whose cases guided its changes. It ran at its own doses, on flat faces, and is fitted to no case, but wasn't built blind to any. Growth counted, self-limited or not, at any temperature that the paper tried, unless one foreign solid stayed favoured. The figures are rev-vdW-DF2's. Its new cases are too few for a pass. Of 6 processes that grew the metal, it grew it in 3, but all of those are just old cases with one more dose. In 6 that grew an oxide or a nitride, it grew no metal, but nothing else either. For 7 precursors, its temperatures of decomposition were a mean 219 K from the published ones (42% of the absolute temperature; +162 K with its sign), or 120 K (23%; +40 K) if their carbon can become graphite, against 85 K for guessing their median. Many of the published ones are only upper bounds, and one is disputed. On the old cases, which are no test of the changes, it grew the metal in 19 of the 24 that did (RPBE in 4, and rev-vdW-DF2 in 2 if every adsorbate crowds every other), and wrongly in 3 of the 11 that didn't. It was off by 78 K (16%; +58 K) in 18 lowest reported temperatures of growth, against 47 K for guessing, and by 267 K (50%; +255 K) in 8 of decomposition, or 126 K (24%; +37 K) with graphite, against 86 K. Temperatures outside 50 to 650 °C count as those ends, and without graphite 9 of the 15 precursors didn't decompose below 650 °C. Most of the processes that grew the metal burn the ligands of Ru, Rh or Ir, and none confirms the model's growth from a chloride, or of a silicide or an aluminide. The model also missed our pass mark on published processes for Co, Cu, Ni, Pt, W and four nitrides, with no silicide or aluminide among them. They were listed beforehand, but the model was then changed after runs on closely related cycles, and a few weren't calculated. In rev-vdW-DF2 it grew the metal in 13 of 15 that did (7 if every adsorbate crowds every other, and 4 in RPBE), though two of those were only a Cu precursor's own decomposition. The count stayed at 13 until more of nitrogen's steps were added, which made it 14, but that came after these results had been seen, so the gain is no test. It grew the metal in just 2 of 12 more that had been set aside as poorer tests. It grew a conducting nitride in 2 of 10 that did, and only from 450 °C. Of 28 that gave an oxide, another nitride or nothing, it wrongly grew the conductor in 11 (4 with that crowding), and nothing in 14. With O₂ or O₃ as the only co-reactant, all 12 processes of Co, Cu, Ni and W really gave oxides, but it gave the metal in 7. It was off by a mean 122 K (23% of the absolute temperature; +89 K with its sign) in 11 lowest reported temperatures of growth, most of all on the nitrides, against 79 K for guessing their median. In 11 temperatures of decomposition, many only bounds and none on Cu or Ni, it was off by 264 K (51%; +264 K), or 135 K (26%; +84 K) with graphite, against 66 K. Those figures count as 650 °C the 2 that didn't grow below that, and the 7 that didn't decompose (1 with graphite)."], "members": [{"member": "Mo(110)", "note": "None up to 923 K in RPBE. Perhaps lower in rev-vdW-DF2, r²SCAN+rVV10 and optB88-vdW. The precursor's carbon has no sink in the model's main runs, so any that stays shuts the face, and limits the growth by assumption. A lack of deposition by the precursor alone, or a window's upper end, is therefore no sign that it's stable. In the other limit, if its carbon can also become graphite with no barrier, which may be too easy, the precursor alone first goes on depositing at 550 °C in rev-vdW-DF2. Only bare C atoms and chains become graphite, so any other fragments can jam the face, and delay that by over 100 K. Near or below the simulated amounts of C*, DFT's layers rebuild the face or react, so their saturation is unsure, and a real face may go on reacting.", "rev-vdW-DF2": 323.0, "r²SCAN+rVV10": 323.0, "optB88-vdW": 323.0}, {"member": "Mo(111)", "note": "None up to 923 K in RPBE. Perhaps lower in rev-vdW-DF2, r²SCAN+rVV10 and optB88-vdW. The precursor's carbon has no sink in the model's main runs, so any that stays shuts the face, and limits the growth by assumption. A lack of deposition by the precursor alone, or a window's upper end, is therefore no sign that it's stable. In the other limit, if its carbon can also become graphite with no barrier, which may be too easy, the precursor alone first goes on depositing at 225 °C in rev-vdW-DF2. Only bare C atoms and chains become graphite, so any other fragments can jam the face, and delay that by over 100 K.", "rev-vdW-DF2": 323.0, "r²SCAN+rVV10": 323.0, "optB88-vdW": 323.0}, {"member": "Mo(321)", "note": "Perhaps lower in rev-vdW-DF2, r²SCAN+rVV10, optB88-vdW and RPBE. In the model all sites are alike, and each fragment and top has the best place that was found, so on this face every site can act as the step's edge, and the terraces have no paths of their own. The precursor's carbon has no sink in the model's main runs, so any that stays shuts the face, and limits the growth by assumption. A lack of deposition by the precursor alone, or a window's upper end, is therefore no sign that it's stable. In the other limit, if its carbon can also become graphite with no barrier, which may be too easy, the precursor alone first goes on depositing at 325 °C in rev-vdW-DF2. Only bare C atoms and chains become graphite, so any other fragments can jam the face, and delay that by over 100 K. Near or below the simulated amounts of C*, DFT's layers rebuild the face or react, so their saturation is unsure, and a real face may go on reacting.", "rev-vdW-DF2": 323.0, "r²SCAN+rVV10": 323.0, "optB88-vdW": 323.0, "RPBE": 323.0}], "agreement": {"margin": 25.0, "all methods but RPBE": {"on_each_member's_sign": {"agree": 3, "disagree": 0}, "on_each_pair's_order": {"agree": 0, "disagree": 0, "too_close_to_tell": 3}}, "all methods": {"on_each_member's_sign": {"agree": 3, "disagree": 0}, "on_each_pair's_order": {"agree": 0, "disagree": 0, "too_close_to_tell": 3}}, "r²SCAN+rVV10 against rev-vdW-DF2": {"on_each_member's_sign": {"agree": 3, "disagree": 0}, "on_each_pair's_order": {"agree": 0, "disagree": 0, "too_close_to_tell": 3}, "mean_difference": 0.0, "mean_absolute_difference_as_percent_of_the_mean_size": 0.0, "mean_absolute_difference_in_changes_between_members_as_percent_of_their_mean_size": null}, "optB88-vdW against rev-vdW-DF2": {"on_each_member's_sign": {"agree": 3, "disagree": 0}, "on_each_pair's_order": {"agree": 0, "disagree": 0, "too_close_to_tell": 3}, "mean_difference": 0.0, "mean_absolute_difference_as_percent_of_the_mean_size": 0.0, "mean_absolute_difference_in_changes_between_members_as_percent_of_their_mean_size": null}}}, {"quantity": "the lowest temperature at which the precursor by itself goes on depositing if its carbon can also become graphite with no barrier, in K", "methods_and_checks": ["Our own mean-field simulations of thermal ALD on one face of the film, every 25 °C from 50 to 650 °C, with rate constants from plane-wave DFT: rev-vdW-DF2's structures and vibrations, and each functional's single points. Doses are 10 Pa of the precursor for 2 s and 100 Pa of each co-reactant for 10 s. optB88-vdW is close kin to rev-vdW-DF2, and RPBE has no dispersion, which can give a molecule a false barrier to landing. The model has only the film's own surface and buries free carbon only where a quantity says so, so it can miss the decomposition that ends a real window. It assumes that by-products never return, so that an uphill cycle can run, that a dose of Si or B limits itself, and that just one layer of a compound film can react in a cycle, and mixes freely. It also assumes that H and a co-reactant's own species don't crowd the precursor's, though in DFT's layers they do. Many windows rest on that, so a note gives rev-vdW-DF2's value with shared crowding where it differs. Each cycle has its own list of steps, whose choice can change a carbon-bearing precursor's growth hundreds of times, and decide whether there is any. A full layer can jam, since a step's products need their whole size in it, which can give a false lack of growth. Growth can be very sensitive to those sizes: making one residue 7% smaller cut one cycle's a hundredfold, and giving fragments that differ only in H their own sizes, in place of one, moved some onsets by over 200 K, in several functionals alike. Growth counts as the film's where it's near its composition, the precursor doesn't go on depositing with its residues, and no one foreign solid stays favoured, with over one atom a nm² of its foreign elements on the face, through all the doses (in unlimited growth, the precursor's) of the last cycle, or of most of the last ones where they swing. One usually is after some dose, so a real film may be impure. Growth doesn't count as self-limited where a longer dose of the precursor, or of a co-reactant with Al or Zn, was found to raise the deposit steeply, to several layers. All four functionals put every checked deposition from a halide, a carbonyl or RuO4 too far uphill, by about half of its enthalpy's mean size, so a lack of growth, or etching, may be false even where they agree. This model missed our pass mark against published processes (70% of each outcome right, and temperatures within 50 K, better than guessing their median and 75% in order). So did an earlier version, whose cases guided its changes. It ran at its own doses, on flat faces, and is fitted to no case, but wasn't built blind to any. Growth counted, self-limited or not, at any temperature that the paper tried, unless one foreign solid stayed favoured. The figures are rev-vdW-DF2's. Its new cases are too few for a pass. Of 6 processes that grew the metal, it grew it in 3, but all of those are just old cases with one more dose. In 6 that grew an oxide or a nitride, it grew no metal, but nothing else either. For 7 precursors, its temperatures of decomposition were a mean 219 K from the published ones (42% of the absolute temperature; +162 K with its sign), or 120 K (23%; +40 K) if their carbon can become graphite, against 85 K for guessing their median. Many of the published ones are only upper bounds, and one is disputed. On the old cases, which are no test of the changes, it grew the metal in 19 of the 24 that did (RPBE in 4, and rev-vdW-DF2 in 2 if every adsorbate crowds every other), and wrongly in 3 of the 11 that didn't. It was off by 78 K (16%; +58 K) in 18 lowest reported temperatures of growth, against 47 K for guessing, and by 267 K (50%; +255 K) in 8 of decomposition, or 126 K (24%; +37 K) with graphite, against 86 K. Temperatures outside 50 to 650 °C count as those ends, and without graphite 9 of the 15 precursors didn't decompose below 650 °C. Most of the processes that grew the metal burn the ligands of Ru, Rh or Ir, and none confirms the model's growth from a chloride, or of a silicide or an aluminide. The model also missed our pass mark on published processes for Co, Cu, Ni, Pt, W and four nitrides, with no silicide or aluminide among them. They were listed beforehand, but the model was then changed after runs on closely related cycles, and a few weren't calculated. In rev-vdW-DF2 it grew the metal in 13 of 15 that did (7 if every adsorbate crowds every other, and 4 in RPBE), though two of those were only a Cu precursor's own decomposition. The count stayed at 13 until more of nitrogen's steps were added, which made it 14, but that came after these results had been seen, so the gain is no test. It grew the metal in just 2 of 12 more that had been set aside as poorer tests. It grew a conducting nitride in 2 of 10 that did, and only from 450 °C. Of 28 that gave an oxide, another nitride or nothing, it wrongly grew the conductor in 11 (4 with that crowding), and nothing in 14. With O₂ or O₃ as the only co-reactant, all 12 processes of Co, Cu, Ni and W really gave oxides, but it gave the metal in 7. It was off by a mean 122 K (23% of the absolute temperature; +89 K with its sign) in 11 lowest reported temperatures of growth, most of all on the nitrides, against 79 K for guessing their median. In 11 temperatures of decomposition, many only bounds and none on Cu or Ni, it was off by 264 K (51%; +264 K), or 135 K (26%; +84 K) with graphite, against 66 K. Those figures count as 650 °C the 2 that didn't grow below that, and the 7 that didn't decompose (1 with graphite)."], "members": [{"member": "Mo(110)", "note": "No temperature can be given in RPBE. The precursor's carbon has no sink in the model's main runs, so any that stays shuts the face, and limits the growth by assumption. A lack of deposition by the precursor alone, or a window's upper end, is therefore no sign that it's stable. In the other limit, if its carbon can also become graphite with no barrier, which may be too easy, the precursor alone first goes on depositing at 550 °C in rev-vdW-DF2. Only bare C atoms and chains become graphite, so any other fragments can jam the face, and delay that by over 100 K. Near or below the simulated amounts of C*, DFT's layers rebuild the face or react, so their saturation is unsure, and a real face may go on reacting.", "rev-vdW-DF2": 823.0, "r²SCAN+rVV10": 873.0, "optB88-vdW": 823.0}, {"member": "Mo(111)", "note": "No temperature can be given in RPBE. The precursor's carbon has no sink in the model's main runs, so any that stays shuts the face, and limits the growth by assumption. A lack of deposition by the precursor alone, or a window's upper end, is therefore no sign that it's stable. In the other limit, if its carbon can also become graphite with no barrier, which may be too easy, the precursor alone first goes on depositing at 225 °C in rev-vdW-DF2. Only bare C atoms and chains become graphite, so any other fragments can jam the face, and delay that by over 100 K.", "rev-vdW-DF2": 498.0, "r²SCAN+rVV10": 523.0, "optB88-vdW": 523.0}, {"member": "Mo(321)", "note": "No temperature can be given in RPBE. With shared crowding, 573 K. In the model all sites are alike, and each fragment and top has the best place that was found, so on this face every site can act as the step's edge, and the terraces have no paths of their own. The precursor's carbon has no sink in the model's main runs, so any that stays shuts the face, and limits the growth by assumption. A lack of deposition by the precursor alone, or a window's upper end, is therefore no sign that it's stable. In the other limit, if its carbon can also become graphite with no barrier, which may be too easy, the precursor alone first goes on depositing at 325 °C in rev-vdW-DF2. Only bare C atoms and chains become graphite, so any other fragments can jam the face, and delay that by over 100 K. Near or below the simulated amounts of C*, DFT's layers rebuild the face or react, so their saturation is unsure, and a real face may go on reacting.", "rev-vdW-DF2": 598.0, "r²SCAN+rVV10": 598.0, "optB88-vdW": 598.0}], "agreement": {"margin": 25.0, "all methods": {"on_each_member's_sign": {"agree": 3, "disagree": 0}, "on_each_pair's_order": {"agree": 3, "disagree": 0}}, "r²SCAN+rVV10 against rev-vdW-DF2": {"on_each_member's_sign": {"agree": 3, "disagree": 0}, "on_each_pair's_order": {"agree": 3, "disagree": 0}, "mean_difference": 25.0, "mean_absolute_difference_as_percent_of_the_mean_size": 3.9, "mean_absolute_difference_in_changes_between_members_as_percent_of_their_mean_size": 15.4}, "optB88-vdW against rev-vdW-DF2": {"on_each_member's_sign": {"agree": 3, "disagree": 0}, "on_each_pair's_order": {"agree": 3, "disagree": 0}, "mean_difference": 8.33, "mean_absolute_difference_as_percent_of_the_mean_size": 1.3, "mean_absolute_difference_in_changes_between_members_as_percent_of_their_mean_size": 7.7}}}, {"quantity": "the width of the film's window of self-limited growth up to 400 °C, in K (25 for each temperature in it)", "methods_and_checks": ["Our own mean-field simulations of thermal ALD on one face of the film, every 25 °C from 50 to 650 °C, with rate constants from plane-wave DFT: rev-vdW-DF2's structures and vibrations, and each functional's single points. Doses are 10 Pa of the precursor for 2 s and 100 Pa of each co-reactant for 10 s. optB88-vdW is close kin to rev-vdW-DF2, and RPBE has no dispersion, which can give a molecule a false barrier to landing. The model has only the film's own surface and buries free carbon only where a quantity says so, so it can miss the decomposition that ends a real window. It assumes that by-products never return, so that an uphill cycle can run, that a dose of Si or B limits itself, and that just one layer of a compound film can react in a cycle, and mixes freely. It also assumes that H and a co-reactant's own species don't crowd the precursor's, though in DFT's layers they do. Many windows rest on that, so a note gives rev-vdW-DF2's value with shared crowding where it differs. Each cycle has its own list of steps, whose choice can change a carbon-bearing precursor's growth hundreds of times, and decide whether there is any. A full layer can jam, since a step's products need their whole size in it, which can give a false lack of growth. Growth can be very sensitive to those sizes: making one residue 7% smaller cut one cycle's a hundredfold, and giving fragments that differ only in H their own sizes, in place of one, moved some onsets by over 200 K, in several functionals alike. Growth counts as the film's where it's near its composition, the precursor doesn't go on depositing with its residues, and no one foreign solid stays favoured, with over one atom a nm² of its foreign elements on the face, through all the doses (in unlimited growth, the precursor's) of the last cycle, or of most of the last ones where they swing. One usually is after some dose, so a real film may be impure. Growth doesn't count as self-limited where a longer dose of the precursor, or of a co-reactant with Al or Zn, was found to raise the deposit steeply, to several layers. All four functionals put every checked deposition from a halide, a carbonyl or RuO4 too far uphill, by about half of its enthalpy's mean size, so a lack of growth, or etching, may be false even where they agree. This model missed our pass mark against published processes (70% of each outcome right, and temperatures within 50 K, better than guessing their median and 75% in order). So did an earlier version, whose cases guided its changes. It ran at its own doses, on flat faces, and is fitted to no case, but wasn't built blind to any. Growth counted, self-limited or not, at any temperature that the paper tried, unless one foreign solid stayed favoured. The figures are rev-vdW-DF2's. Its new cases are too few for a pass. Of 6 processes that grew the metal, it grew it in 3, but all of those are just old cases with one more dose. In 6 that grew an oxide or a nitride, it grew no metal, but nothing else either. For 7 precursors, its temperatures of decomposition were a mean 219 K from the published ones (42% of the absolute temperature; +162 K with its sign), or 120 K (23%; +40 K) if their carbon can become graphite, against 85 K for guessing their median. Many of the published ones are only upper bounds, and one is disputed. On the old cases, which are no test of the changes, it grew the metal in 19 of the 24 that did (RPBE in 4, and rev-vdW-DF2 in 2 if every adsorbate crowds every other), and wrongly in 3 of the 11 that didn't. It was off by 78 K (16%; +58 K) in 18 lowest reported temperatures of growth, against 47 K for guessing, and by 267 K (50%; +255 K) in 8 of decomposition, or 126 K (24%; +37 K) with graphite, against 86 K. Temperatures outside 50 to 650 °C count as those ends, and without graphite 9 of the 15 precursors didn't decompose below 650 °C. Most of the processes that grew the metal burn the ligands of Ru, Rh or Ir, and none confirms the model's growth from a chloride, or of a silicide or an aluminide. The model also missed our pass mark on published processes for Co, Cu, Ni, Pt, W and four nitrides, with no silicide or aluminide among them. They were listed beforehand, but the model was then changed after runs on closely related cycles, and a few weren't calculated. In rev-vdW-DF2 it grew the metal in 13 of 15 that did (7 if every adsorbate crowds every other, and 4 in RPBE), though two of those were only a Cu precursor's own decomposition. The count stayed at 13 until more of nitrogen's steps were added, which made it 14, but that came after these results had been seen, so the gain is no test. It grew the metal in just 2 of 12 more that had been set aside as poorer tests. It grew a conducting nitride in 2 of 10 that did, and only from 450 °C. Of 28 that gave an oxide, another nitride or nothing, it wrongly grew the conductor in 11 (4 with that crowding), and nothing in 14. With O₂ or O₃ as the only co-reactant, all 12 processes of Co, Cu, Ni and W really gave oxides, but it gave the metal in 7. It was off by a mean 122 K (23% of the absolute temperature; +89 K with its sign) in 11 lowest reported temperatures of growth, most of all on the nitrides, against 79 K for guessing their median. In 11 temperatures of decomposition, many only bounds and none on Cu or Ni, it was off by 264 K (51%; +264 K), or 135 K (26%; +84 K) with graphite, against 66 K. Those figures count as 650 °C the 2 that didn't grow below that, and the 7 that didn't decompose (1 with graphite)."], "members": [{"member": "Mo(110)", "note": "The precursor's carbon has no sink in the model's main runs, so any that stays shuts the face, and limits the growth by assumption. A lack of deposition by the precursor alone, or a window's upper end, is therefore no sign that it's stable. In the other limit, if its carbon can also become graphite with no barrier, which may be too easy, the precursor alone first goes on depositing at 550 °C in rev-vdW-DF2. Only bare C atoms and chains become graphite, so any other fragments can jam the face, and delay that by over 100 K. Near or below the simulated amounts of C*, DFT's layers rebuild the face or react, so their saturation is unsure, and a real face may go on reacting.", "rev-vdW-DF2": 0.0, "r²SCAN+rVV10": 0.0, "optB88-vdW": 0.0, "RPBE": 0.0}, {"member": "Mo(111)", "note": "The precursor's carbon has no sink in the model's main runs, so any that stays shuts the face, and limits the growth by assumption. A lack of deposition by the precursor alone, or a window's upper end, is therefore no sign that it's stable. In the other limit, if its carbon can also become graphite with no barrier, which may be too easy, the precursor alone first goes on depositing at 225 °C in rev-vdW-DF2. Only bare C atoms and chains become graphite, so any other fragments can jam the face, and delay that by over 100 K.", "rev-vdW-DF2": 0.0, "r²SCAN+rVV10": 0.0, "optB88-vdW": 0.0, "RPBE": 0.0}, {"member": "Mo(321)", "note": "In the model all sites are alike, and each fragment and top has the best place that was found, so on this face every site can act as the step's edge, and the terraces have no paths of their own. The precursor's carbon has no sink in the model's main runs, so any that stays shuts the face, and limits the growth by assumption. A lack of deposition by the precursor alone, or a window's upper end, is therefore no sign that it's stable. In the other limit, if its carbon can also become graphite with no barrier, which may be too easy, the precursor alone first goes on depositing at 325 °C in rev-vdW-DF2. Only bare C atoms and chains become graphite, so any other fragments can jam the face, and delay that by over 100 K. Near or below the simulated amounts of C*, DFT's layers rebuild the face or react, so their saturation is unsure, and a real face may go on reacting.", "rev-vdW-DF2": 0.0, "r²SCAN+rVV10": 0.0, "optB88-vdW": 0.0, "RPBE": 0.0}], "agreement": {"margin": 25.0, "all methods but RPBE": {"on_each_member's_sign": {"agree": 0, "disagree": 0, "too_close_to_tell": 3}, "on_each_pair's_order": {"agree": 0, "disagree": 0, "too_close_to_tell": 3}}, "all methods": {"on_each_member's_sign": {"agree": 0, "disagree": 0, "too_close_to_tell": 3}, "on_each_pair's_order": {"agree": 0, "disagree": 0, "too_close_to_tell": 3}}, "r²SCAN+rVV10 against rev-vdW-DF2": {"on_each_member's_sign": {"agree": 0, "disagree": 0, "too_close_to_tell": 3}, "on_each_pair's_order": {"agree": 0, "disagree": 0, "too_close_to_tell": 3}, "mean_difference": 0.0, "mean_absolute_difference_as_percent_of_the_mean_size": null, "mean_absolute_difference_in_changes_between_members_as_percent_of_their_mean_size": null}, "optB88-vdW against rev-vdW-DF2": {"on_each_member's_sign": {"agree": 0, "disagree": 0, "too_close_to_tell": 3}, "on_each_pair's_order": {"agree": 0, "disagree": 0, "too_close_to_tell": 3}, "mean_difference": 0.0, "mean_absolute_difference_as_percent_of_the_mean_size": null, "mean_absolute_difference_in_changes_between_members_as_percent_of_their_mean_size": null}, "RPBE against rev-vdW-DF2": {"on_each_member's_sign": {"agree": 0, "disagree": 0, "too_close_to_tell": 3}, "on_each_pair's_order": {"agree": 0, "disagree": 0, "too_close_to_tell": 3}, "mean_difference": 0.0, "mean_absolute_difference_as_percent_of_the_mean_size": null, "mean_absolute_difference_in_changes_between_members_as_percent_of_their_mean_size": null}}}]}